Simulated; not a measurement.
{"material": "Fd-3m La₂Hf₂O₇(110) on Pm-3m Sr₃BiN(110)", "family": "junctions of semiconductors and insulators", "design": {"substrate": "Sr3BiN", "film": "La2Hf2O7", "fit": 1}, "method": "One abrupt interface between two stoichiometric slabs in vacuum, at 0 K, with the film strained to the substrate. Indices are on the axes of each space group's standard setting. Each crystal was relaxed beforehand in r²SCAN+rVV10 in VASP. The learned potential PET-MAD ranked its faces and endings, and with D3 chose the arrangement, and but for magnetic metals and some other magnets set the film's thinning and inner displacements and each slab's far face, which DFT holds as they are. r²SCAN+rVV10 in our DFT code (PAW, 480 eV, dipole correction) relaxed up to 6 Å on each side of the interface, and the same atoms of each slab alone, for up to three pairs of endings. The values are those of the pair with the highest work of separation less the cost of its two cuts, which is the potential's less what the bare slabs gain in DFT. Band edges are those of the unstrained bulk crystals in HSE06, plus any spin–orbit shift, lined up by the atoms' potentials in each slab's middle, and followed to the interface along any field there. The spin–orbit shifts of Sr₃BiN are HSE06's own, on that build. They're how far the whole zone's edges move, against the mean potential, when the coupling is turned on. The spin–orbit shifts of La₂Hf₂O₇ are from r²SCAN in VASP.", "check_against_measurements": {"summary": "The valence offsets were compared with published measurements on 103 pairs, whatever face was measured, and the conduction offsets on 40, many of them derived from measured gaps. They were 0.91 and 0.93 eV off (root mean square). Half of the valence offsets were within 0.38 eV, but 19 missed by over 1 eV, and the worst by 3.9 eV. Sorted afterwards, those with a face that is said to be made neutral by a partly filled plane, or with a warning of a field, did no better than predicting no change, and those with a gap of over 6 eV were about 1.2 eV off. The work and the dipole are unchecked. About a fifth of the library was added after this comparison: most of its magnets, ordered alloys and semimetals, every crystal of over 24 atoms, and those with Pr, Nd or a noble gas.", "properties": {"valence offset": {"bar": "missed, with a mean error in a change of 0.92 eV, against a bar of 0.35 and 1.76 for predicting no change", "least_change_taken_as_resolved": "0.95 eV"}, "conduction offset": {"bar": "missed, with a mean error in a change of 0.70 eV, against a bar of 0.35 and 1.42 for predicting no change", "least_change_taken_as_resolved": "0.95 eV"}}}, "known_limit": "Our DFT code often warns that a k-mesh, which is shifted off Γ, lacks the crystal's symmetry. For 107 bulk crystals with that warning, the HSE06 gaps were within 0.1 eV of VASP's. Its effect on the slabs is untested.", "warnings": ["Nothing tests how far the two crystals would react in time, or whether this interface could be grown. Other faces, endings or oxygen contents can give very different values."], "caution": "Some of these results are doubtful; see the notes after them.", "substrate": {"formula": "Sr3BiN", "space_group": "Pm-3m", "lattice_lengths_A": [5.209, 5.209, 5.209], "face": "(110)", "cells_in_the_ending": 1, "outer_planes_before_relaxing": "Sr, SrBiN at 1.8 Å (the cut goes through a plane of Sr₂, and leaves it partly filled, with Sr)", "on_the_relaxed_bare_face": "each element's outermost atom lies at a depth of 0.0 Å for Sr, 1.4 Å for N and 1.5 Å for Bi", "hse06_gap_eV": 0.58, "r2scan_rvv10_gap_without_spin_orbit_coupling_eV": 0.55, "spin_orbit_coupling_included": true, "bare_ionisation_energy_eV": 1.77, "bare_electron_affinity_eV": 1.19}, "film": {"formula": "La2Hf2O7", "space_group": "Fd-3m", "lattice_lengths_A": [10.736, 10.736, 10.736], "face": "(110)", "cells_in_the_ending": 1, "outer_planes_before_relaxing": "O₂, LaHf at 0.3 Å, O₂ at 0.7 Å, La₂Hf₂O₆ at 2.2 Å (the cut goes through a plane of O₄, and leaves it partly filled, with O₂)", "on_the_relaxed_bare_face": "each element's outermost atom lies at a depth of 0.0 Å for O, 0.2 Å for La and 0.4 Å for Hf", "note": "The lattice lengths are the unstrained crystal's, and the bare levels the strained film's.", "hse06_gap_eV": 5.9, "r2scan_rvv10_gap_without_spin_orbit_coupling_eV": 4.76, "spin_orbit_coupling_included": true, "bare_ionisation_energy_eV": 6.56, "bare_electron_affinity_eV": 0.65}, "fit": "1 cell of La₂Hf₂O₇(110) on 2 of Sr₃BiN(110), with [1-10] along [1-10], in 76.7 Å² and 170 atoms; the film is strained by −3.0% and −3.0% in the plane and +2.4% along its normal", "values": {"valence_offset_eV": -4.2, "conduction_offset_eV": 1.13, "work_of_separation_J_per_m2": 0.83, "shortest_distance_across_A": 2.27, "interface_dipole_eV": 0.59, "alignment": "straddling (type I), with the lower conduction edge in Sr₃BiN and the higher valence edge in Sr₃BiN"}, "standard_errors": {}, "definitions": {"valence_offset_eV": "The film's valence edge less the substrate's.", "conduction_offset_eV": "The film's conduction edge less the substrate's.", "work_of_separation_J_per_m2": "The energy to part the interface into two relaxed slabs, with the film still strained.", "shortest_distance_across_A": "The shortest distance between an atom of the substrate and one of the film.", "interface_dipole_eV": "How far joining raises the film's levels against the substrate's, from where a common vacuum level puts them."}, "search": ["the learned potential PET-MAD, with D3's dispersion, relaxed 32 placings, and has a work of separation of 0.81 J/m² for this one", "Sr₃BiN ends, before relaxing and in one cell of its face, in Sr, SrBiN at 1.8 Å (the cut goes through a plane of Sr₂, and leaves it partly filled, with Sr)", "La₂Hf₂O₇ ends, before relaxing and in one cell of its face, in O₂, LaHf at 0.3 Å, O₂ at 0.7 Å, La₂Hf₂O₆ at 2.2 Å (the cut goes through a plane of O₄, and leaves it partly filled, with O₂)"], "other_endings": [], "bonding": "shortest distance across 2.27 Å (La–N, the film's atom first); contacts within 1.17 times their covalent radii and 0.7 Å of both atoms' shortest: La–N 1.3 per nm² at 2.27 Å, O–Sr 6.5 per nm² at 2.45–2.65 Å, Hf–Bi 1.3 per nm² at 3.38 Å", "structure": {"cell_A": [[0.0, 7.367, 0.0], [-10.418, 0.0, 0.0], [0.0, 0.0, 56.0]], "symbols": "Sr Sr Bi N Sr Sr Sr Bi N Sr Sr Sr Bi N Sr Sr Sr Bi N Sr Sr Sr Bi N Sr Sr Sr Bi N Sr Sr Sr Bi N Sr Sr Sr Bi N Sr Sr Sr Bi N Sr Sr Sr Bi N Sr Sr Sr Bi N Sr Sr Sr Bi N Sr O O La Hf O O La La Hf Hf O O O O O O O O O O La La Hf Hf O O O O La La Hf Hf O O O O O O O O O O La La Hf Hf O O O O La La Hf Hf O O O O O O O O O O La La Hf Hf O O O O La La Hf Hf O O O O O O O O O O La La Hf Hf O O O O La La Hf Hf O O O O O O O O La Hf O O", "substrate_atoms": 60, "positions_from_the_learned_potential_A": [[-2.6, 2.09, 6.76], [-5.21, 7.15, 8.08], [-5.21, 3.57, 8.29], [-2.61, 0.22, 8.15], [-2.6, 5.4, 9.82], [-2.6, 1.71, 10.17], [-5.21, 3.68, 11.85], [-5.21, 0.0, 11.85], [-2.6, 3.68, 11.85], [-2.6, 1.84, 13.69], [-2.6, 5.53, 13.69], [-5.21, 0.0, 15.53], [-5.21, 3.68, 15.53], [-2.6, 0.0, 15.53], [-2.6, 5.53, 17.37], [-2.6, 1.84, 17.37], [-5.21, 3.68, 19.21], [-5.21, 0.0, 19.21], [-2.6, 3.68, 19.21], [-2.6, 1.84, 21.05], [-2.6, 5.53, 21.05], [-5.19, 7.34, 22.91], [-5.22, 3.64, 22.85], [-2.61, 7.35, 22.83], [-2.54, 5.39, 24.64], [-2.67, 1.7, 24.98], [-5.34, 3.8, 26.5], [-5.1, 7.22, 26.48], [-2.64, 3.74, 26.59], [-2.21, 5.6, 28.17], [-7.81, 2.09, 6.76], [-10.42, 7.15, 8.08], [-10.42, 3.57, 8.29], [-7.82, 0.22, 8.15], [-7.81, 5.4, 9.82], [-7.81, 1.71, 10.17], [0.0, 3.68, 11.85], [0.0, 0.0, 11.85], [-7.81, 3.68, 11.85], [-7.81, 1.84, 13.69], [-7.81, 5.53, 13.69], [0.0, 0.0, 15.53], [0.0, 3.68, 15.53], [-7.81, 0.0, 15.53], [-7.81, 5.53, 17.37], [-7.81, 1.84, 17.37], [0.0, 3.68, 19.21], [0.0, 0.0, 19.21], [-7.81, 3.68, 19.21], [-7.81, 1.84, 21.05], [-7.81, 5.53, 21.05], [-0.02, 0.08, 22.89], [-0.03, 3.62, 22.8], [-7.8, 0.01, 22.81], [-7.96, 5.4, 24.52], [-7.72, 1.69, 24.92], [-10.36, 3.29, 26.54], [-10.37, 7.22, 26.35], [-7.92, 3.82, 26.36], [-7.88, 5.65, 28.08], [-6.05, 4.0, 49.24], [-6.05, 7.35, 49.24], [-4.54, 2.0, 49.05], [-4.94, 5.68, 48.85], [-3.43, 7.12, 48.62], [-3.43, 4.24, 48.62], [-7.41, 0.2, 47.25], [-7.4, 3.79, 47.23], [-2.19, 0.06, 47.05], [-2.18, 3.93, 47.05], [-5.73, 1.99, 47.17], [-8.58, 5.68, 47.09], [-1.21, 5.68, 47.21], [-2.32, 2.0, 47.59], [-5.6, 5.68, 47.02], [-8.96, 2.0, 47.09], [-3.46, 7.25, 45.55], [-0.85, 0.44, 45.5], [-0.85, 3.55, 45.5], [-3.46, 4.11, 45.55], [-9.89, 5.68, 45.24], [-4.9, 1.99, 45.06], [-4.78, 5.68, 45.11], [-9.92, 1.99, 45.25], [-6.04, 4.15, 44.78], [-8.63, 3.5, 44.78], [-8.63, 0.49, 44.78], [-6.04, 7.21, 44.78], [-2.14, 3.84, 43.21], [-2.14, 0.15, 43.22], [-7.35, 3.84, 43.21], [-7.35, 0.16, 43.21], [-0.8, 5.68, 43.22], [-3.48, 2.0, 43.22], [-6.47, 2.0, 43.21], [-8.23, 5.68, 43.22], [-0.35, 1.99, 43.22], [-3.93, 5.68, 43.22], [-8.64, 3.52, 41.61], [-6.06, 4.15, 41.62], [-6.07, 7.21, 41.61], [-8.64, 0.47, 41.61], [-4.74, 2.0, 41.27], [-9.96, 5.68, 41.27], [-9.96, 2.0, 41.27], [-4.75, 5.68, 41.27], [-0.85, 0.47, 40.93], [-3.43, 7.21, 40.93], [-3.43, 4.15, 40.93], [-0.86, 3.52, 40.93], [-7.35, 0.15, 39.33], [-7.35, 3.84, 39.33], [-2.14, 0.15, 39.33], [-2.14, 3.84, 39.32], [-6.01, 1.99, 39.33], [-8.69, 5.68, 39.33], [-1.26, 5.68, 39.33], [-3.02, 2.0, 39.33], [-5.56, 5.68, 39.33], [-9.14, 1.99, 39.33], [-3.43, 7.21, 37.73], [-0.85, 0.47, 37.73], [-0.86, 3.52, 37.72], [-3.43, 4.15, 37.72], [-9.95, 5.68, 37.38], [-4.75, 2.0, 37.38], [-4.75, 5.68, 37.38], [-9.95, 2.0, 37.38], [-6.06, 4.15, 37.04], [-8.64, 3.52, 37.04], [-8.63, 0.47, 37.04], [-6.07, 7.2, 37.04], [-2.07, 3.82, 35.5], [-2.06, 0.17, 35.51], [-7.39, 3.84, 35.47], [-7.39, 0.14, 35.48], [-0.75, 5.68, 35.35], [-3.46, 1.99, 35.41], [-6.48, 1.99, 35.43], [-8.23, 5.67, 35.43], [-0.34, 2.0, 35.4], [-3.87, 5.69, 35.43], [-8.63, 3.53, 33.84], [-6.05, 4.15, 33.89], [-6.05, 7.19, 33.89], [-8.67, 0.48, 33.89], [-4.89, 1.98, 33.61], [-9.9, 5.68, 33.34], [-9.91, 2.01, 33.37], [-4.76, 5.67, 33.59], [-0.83, 0.45, 33.05], [-3.48, 7.26, 33.07], [-3.46, 4.08, 33.12], [-0.81, 3.58, 33.06], [-7.33, 0.19, 31.62], [-7.31, 3.77, 31.61], [-2.21, 0.09, 31.59], [-2.22, 3.93, 31.61], [-5.63, 2.03, 31.39], [-8.57, 5.63, 31.41], [-1.28, 5.7, 31.28], [-2.36, 2.02, 31.0], [-5.55, 5.61, 31.67], [-8.9, 2.01, 31.58], [-3.44, 7.16, 29.94], [-3.42, 4.3, 29.99], [-4.39, 2.06, 29.45], [-5.01, 5.76, 29.79], [-6.02, 4.13, 29.16], [-6.39, 7.17, 29.58]], "relaxed_positions_A": [[-2.6, 2.09, 6.76], [-5.21, 7.15, 8.08], [-5.21, 3.57, 8.29], [-2.61, 0.22, 8.15], [-2.6, 5.4, 9.82], [-2.6, 1.71, 10.17], [-5.21, 3.68, 11.85], [-5.21, 0.0, 11.85], [-2.6, 3.68, 11.85], [-2.6, 1.84, 13.69], [-2.6, 5.53, 13.69], [-5.21, 0.0, 15.53], [-5.21, 3.68, 15.53], [-2.6, 0.0, 15.53], [-2.6, 5.53, 17.37], [-2.6, 1.84, 17.37], [-5.21, 3.68, 19.21], [-5.21, 0.0, 19.21], [-2.6, 3.68, 19.21], [-2.6, 1.84, 21.05], [-2.6, 5.53, 21.05], [-5.21, 7.34, 22.88], [-5.19, 3.63, 22.92], [-2.6, 7.32, 22.93], [-2.58, 5.49, 24.6], [-2.67, 1.72, 24.93], [-5.54, 3.79, 26.62], [-5.03, 7.21, 26.42], [-2.66, 3.44, 27.16], [-2.03, 5.75, 28.2], [-7.81, 2.09, 6.76], [-10.42, 7.15, 8.08], [-10.42, 3.57, 8.29], [-7.82, 0.22, 8.15], [-7.81, 5.4, 9.82], [-7.81, 1.71, 10.17], [0.0, 3.68, 11.85], [0.0, 0.0, 11.85], [-7.81, 3.68, 11.85], [-7.81, 1.84, 13.69], [-7.81, 5.53, 13.69], [0.0, 0.0, 15.53], [0.0, 3.68, 15.53], [-7.81, 0.0, 15.53], [-7.81, 5.53, 17.37], [-7.81, 1.84, 17.37], [0.0, 3.68, 19.21], [0.0, 0.0, 19.21], [-7.81, 3.68, 19.21], [-7.81, 1.84, 21.05], [-7.81, 5.53, 21.05], [-0.0, 0.07, 22.85], [-0.06, 3.61, 22.89], [-7.81, 0.01, 22.85], [-7.97, 5.4, 24.55], [-7.73, 1.68, 24.87], [-10.32, 3.24, 26.65], [-10.35, 7.23, 26.29], [-7.97, 3.86, 26.43], [-7.91, 5.83, 28.13], [-5.81, 4.23, 49.1], [-5.81, 7.57, 49.1], [-4.3, 2.23, 48.91], [-4.7, 5.9, 48.71], [-3.19, 7.34, 48.48], [-3.19, 4.46, 48.48], [-7.17, 0.42, 47.11], [-7.16, 4.02, 47.1], [-1.95, 0.28, 46.91], [-1.94, 4.15, 46.91], [-5.49, 2.22, 47.03], [-8.33, 5.9, 46.95], [-0.97, 5.9, 47.07], [-2.08, 2.22, 47.45], [-5.36, 5.9, 46.89], [-8.71, 2.22, 46.95], [-3.22, 7.48, 45.41], [-0.61, 0.66, 45.37], [-0.61, 3.78, 45.36], [-3.22, 4.33, 45.41], [-9.65, 5.9, 45.1], [-4.66, 2.22, 44.92], [-4.54, 5.9, 44.98], [-9.68, 2.22, 45.11], [-5.8, 4.37, 44.64], [-8.39, 3.73, 44.64], [-8.39, 0.71, 44.64], [-5.8, 7.43, 44.64], [-1.9, 4.06, 43.08], [-1.9, 0.38, 43.08], [-7.11, 4.06, 43.08], [-7.11, 0.38, 43.08], [-0.56, 5.9, 43.08], [-3.24, 2.22, 43.08], [-6.23, 2.22, 43.08], [-7.99, 5.9, 43.08], [-0.11, 2.22, 43.08], [-3.69, 5.9, 43.08], [-8.4, 3.75, 41.48], [-5.82, 4.38, 41.48], [-5.83, 7.43, 41.48], [-8.39, 0.69, 41.47], [-4.5, 2.22, 41.13], [-9.72, 5.9, 41.13], [-9.72, 2.22, 41.13], [-4.5, 5.9, 41.13], [-0.61, 0.69, 40.79], [-3.19, 7.43, 40.79], [-3.18, 4.38, 40.79], [-0.62, 3.74, 40.79], [-7.11, 0.38, 39.19], [-7.11, 4.06, 39.19], [-1.9, 0.38, 39.19], [-1.9, 4.06, 39.19], [-5.77, 2.22, 39.19], [-8.45, 5.9, 39.19], [-1.02, 5.9, 39.19], [-2.78, 2.22, 39.19], [-5.32, 5.9, 39.19], [-8.9, 2.22, 39.19], [-3.19, 7.43, 37.59], [-0.61, 0.69, 37.59], [-0.62, 3.75, 37.59], [-3.19, 4.38, 37.59], [-9.71, 5.9, 37.24], [-4.51, 2.22, 37.24], [-4.51, 5.9, 37.24], [-9.71, 2.22, 37.25], [-5.82, 4.37, 36.9], [-8.4, 3.75, 36.9], [-8.39, 0.69, 36.9], [-5.83, 7.43, 36.9], [-1.83, 4.04, 35.32], [-1.82, 0.4, 35.29], [-7.15, 4.06, 35.31], [-7.15, 0.37, 35.32], [-0.5, 5.9, 35.24], [-3.22, 2.21, 35.3], [-6.25, 2.22, 35.31], [-7.99, 5.9, 35.3], [-0.1, 2.22, 35.29], [-3.64, 5.92, 35.29], [-8.4, 3.73, 33.73], [-5.81, 4.39, 33.75], [-5.81, 7.4, 33.77], [-8.43, 0.71, 33.75], [-4.66, 2.22, 33.44], [-9.62, 5.88, 33.2], [-9.67, 2.23, 33.21], [-4.52, 5.9, 33.42], [-0.6, 0.65, 32.95], [-3.22, 7.5, 32.9], [-3.21, 4.29, 33.01], [-0.59, 3.82, 33.01], [-7.12, 0.41, 31.48], [-7.02, 3.96, 31.27], [-1.94, 0.33, 31.43], [-1.95, 4.16, 31.51], [-5.5, 2.2, 31.36], [-8.37, 5.81, 31.26], [-1.03, 5.92, 31.14], [-1.9, 2.27, 30.82], [-5.32, 5.89, 31.51], [-8.7, 2.24, 31.44], [-3.18, 7.38, 29.78], [-3.23, 4.58, 29.99], [-3.64, 2.43, 28.95], [-4.85, 6.07, 29.6], [-5.87, 4.42, 29.05], [-6.38, 7.26, 29.42]], "largest_force_eV_per_A": 0.056}, "notes_on_the_results": {"warnings": ["Sr₃BiN's bare levels, and so the dipole, are those of its partly filled plane, and may be far from a real surface's. So may the line-up, where the crystals hardly bond.", "In the slab of La₂Hf₂O₇, the elements' potentials have shifted from the bulk's by amounts that differ by 0.37 eV, and their mean places its edges.", "La₂Hf₂O₇'s bare levels, and so the dipole, are those of its partly filled plane, and may be far from a real surface's. So may the line-up, where the crystals hardly bond.", "The comparison with measurements had no search of the whole zone, and took every spin–orbit shift from r²SCAN, so it doesn't test how the edges of Sr₃BiN are found here."]}, "run_times": ["structure search with the learned potential PET-MAD and D3 (170 atoms): 671 s on 16 vCPUs (AMD EPYC).", "r²SCAN+rVV10 potentials and edges of a bulk crystal in our DFT code, 2 runs (5 to 22 atoms): 5 to 9 s each on 16 vCPUs (AMD EPYC).", "HSE06 band edges of a bulk crystal in our DFT code (5 atoms): 6 s on 16 vCPUs (AMD EPYC).", "HSE06 band edges of a bulk crystal in our DFT code (22 atoms): 20 s on 60 vCPUs (AMD EPYC).", "r²SCAN+rVV10 relaxation of a slab in our DFT code, 3 runs (60 to 170 atoms): 58 to 2,286 s each on 16 vCPUs (Intel Xeon).", "r²SCAN+rVV10 single point of a slab in our DFT code, 3 runs (60 to 170 atoms): 70 to 509 s each on 16 vCPUs (Intel Xeon).", "HSE06 band edges of Sr₃BiN, at listed points and over the zone, in our DFT code (5 atoms): 8 s on 16 vCPUs (AMD EPYC).", "HSE06 band edges of Sr₃BiN over the zone, without and with spin–orbit coupling, each started from r²SCAN, in our DFT code (5 atoms): 65 s on 16 vCPUs (Intel Xeon).", "HSE06 band edges of La₂Hf₂O₇, at listed points and over the zone, in our DFT code (22 atoms): 41 s on 16 vCPUs (AMD EPYC)."]}